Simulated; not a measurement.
{"series": "The slip by 1/3[-1 2 -1 0] on (1 0 -1 0) in wurtzite InN, by free carriers", "what_changes": "the free carriers", "about": "These values are gathered from the members' own records, and the series may have further members that aren't given here. A pair of members is compared in the methods that have both. The methods disagree on it if two put it in opposite orders, each by more than any stated margin, and it's otherwise too close to tell if one is within that margin. Signs are counted likewise. A percentage is null where the mean size is within the margin. Agreement between methods doesn't show that they're right.", "quantities": [{"quantity": "the highest energy on the straight path, in mJ/m²", "methods_and_checks": [{"for": ["10×10²⁰ free electrons per cm³", "2×10²⁰ free electrons per cm³", "2×10²⁰ free holes per cm³", "10×10²⁰ free holes per cm³"], "about": "r²SCAN relaxed a member in the DFT code, with plane waves and PAW, and any other functional is a single point on that structure, scaled to its own volume but for HSE06 and TASK. The carriers have a uniform background of opposite charge in place of dopants, in the neutral crystal's lattice. The smearing weakens their binding, and a deep level can draw only on the carriers of this short cell. The energy of slip hasn't been checked against measurements. The effect of strain or of carriers hasn't been checked against measurements."}, {"for": ["none"], "about": "r²SCAN relaxed a member in the DFT code, with plane waves and PAW, and any other functional is a single point on that structure, scaled to its own volume but for HSE06 and TASK. The energy of slip hasn't been checked against measurements."}], "members": [{"member": "10×10²⁰ free electrons per cm³", "note": "In HSE06 the DFT code warned of gap_may_close. That is a numerical caution on a cell with little or no gap, and not a finding.", "r2SCAN": 1471.0, "HSE06": 1601.0, "PBEsol": 1389.0, "LDA": 1457.0}, {"member": "2×10²⁰ free electrons per cm³", "note": "In HSE06 the DFT code warned of gap_may_close. That is a numerical caution on a cell with little or no gap, and not a finding.", "r2SCAN": 1495.0, "HSE06": 1632.0, "PBEsol": 1409.0, "LDA": 1479.0}, {"member": "none", "note": "In HSE06 the DFT code warned of gap_may_close. That is a numerical caution on a cell with little or no gap, and not a finding.", "r2SCAN": 1496.0, "HSE06": 1637.0, "PBEsol": 1409.0, "LDA": 1480.0}, {"member": "2×10²⁰ free holes per cm³", "note": "In HSE06 the DFT code warned of gap_may_close. That is a numerical caution on a cell with little or no gap, and not a finding.", "r2SCAN": 1497.0, "HSE06": 1636.0, "PBEsol": 1410.0, "LDA": 1481.0}, {"member": "10×10²⁰ free holes per cm³", "note": "In HSE06 the DFT code warned of excitonic_instability and gap_may_close. That is a numerical caution on a cell with little or no gap, and not a finding.", "r2SCAN": 1481.0, "HSE06": 1615.0, "PBEsol": 1396.0, "LDA": 1468.0}], "agreement": {"margin": 5.0, "all methods": {"on_each_member's_sign": {"agree": 5, "disagree": 0}, "on_each_pair's_order": {"agree": 7, "disagree": 0, "too_close_to_tell": 3}}, "HSE06 against r2SCAN": {"on_each_member's_sign": {"agree": 5, "disagree": 0}, "on_each_pair's_order": {"agree": 7, "disagree": 0, "too_close_to_tell": 3}, "mean_difference": 136.0, "mean_absolute_difference_as_percent_of_the_mean_size": 9.2, "mean_absolute_difference_in_changes_between_members_as_percent_of_their_mean_size": 40.3}, "PBEsol against r2SCAN": {"on_each_member's_sign": {"agree": 5, "disagree": 0}, "on_each_pair's_order": {"agree": 7, "disagree": 0, "too_close_to_tell": 3}, "mean_difference": -85.4, "mean_absolute_difference_as_percent_of_the_mean_size": 5.7, "mean_absolute_difference_in_changes_between_members_as_percent_of_their_mean_size": 17.9}, "LDA against r2SCAN": {"on_each_member's_sign": {"agree": 5, "disagree": 0}, "on_each_pair's_order": {"agree": 7, "disagree": 0, "too_close_to_tell": 3}, "mean_difference": -15.0, "mean_absolute_difference_as_percent_of_the_mean_size": 1.0, "mean_absolute_difference_in_changes_between_members_as_percent_of_their_mean_size": 11.9}}}]}